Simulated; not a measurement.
{"film": "amorphous In–Ga–Zn oxide (In:Ga:Zn = 2:1:3)", "defect": "one F in place of an O", "series": "F atoms in place of O in amorphous In–Ga–Zn oxide (In:Ga:Zn = 2:1:3), from site to site", "method": "Plane-wave PAW DFT in our DFT code, at the one k-point (¼, ¼, ¼) and at the film's own fixed lattice. r²SCAN found the structures, with the middle of a smooth cutoff at 330 eV in the searches and then at 540 eV. HSE06, DD-PBE0 and HISS are single points at those structures, at 510 eV. DD-PBE0 has 1/ε∞ = 0.26 of exact exchange, by the film's calculated ε∞, and HISS is a double range-separated hybrid. An even number of electrons was relaxed without spin, and then tested for a lower magnetic state in r²SCAN, but not in the hybrids. \"HSE06, relaxed\" is no single point, but has each structure converged again in HSE06. At each charge DFT relaxed starting structures about the site. Where a first round of those gave a form of the wanted sort, with an even number of electrons, a learned potential proposed more. The lowest form of that sort was taken, which needn't be the lowest in the cell. Where hops were searched, it then settled, step by step, into any lower minimum that it reaches with its charge kept, either over less than 0.2 eV or, if that minimum is no hop away, by a way no higher than its lowest hop. The film wasn't annealed about it. At +1 it's the ion F⁻ at the chosen O's site, or within 2.5 Å of it. At −1, r²SCAN searched for a form that traps two further electrons on metals, of which one lies within 4.2 Å of that site or of the ion. Where there is none, or the level (+1/−1) lies over the conduction edge, it's a shallow donor as far as this search shows, and any such trap is at most metastable. Its starts had the ion at or beside its site, so that form and level are for an ion that has had no time to diffuse away. Parting into a neutral vacancy and a distant ion is often lower, and is estimated apart, where both were calculated. That adds the vacancy's formation energy to that of the added ion that is its cell's lowest in r²SCAN, with no interaction or barrier. Charge 0 wasn't searched, since all three traps of one electron that we tested gave it to the band in a larger cell. A hop moves the defect by over 1.5 Å, or changes which anions are bonded to each other. It keeps its charge all the way, and in r²SCAN has a barrier back of at least 0.15 eV. Ways on which the charge leaves for a band weren't aimed at, and don't count. A move of under 2.5 Å counts only if the ion both loses a metal and gains one. Changing places with an O was hardly searched. A hop may only cross the void that it's in, and leaving that can take several times as much, so the lowest doesn't show how mobile it is. Its hops were aimed at places between the film's atoms. Most leave its own site vacant, though an O may move in. Those by way of a second vacancy, which may be far lower, weren't searched. A hop's barrier is r²SCAN's highest saddle over the start, with no zero-point energy or correction for images. Where it has several, those within 0.1 eV of that one were tested too, and some lower ones, as where its prefactor is large. Its rate adds the waiting time over any of them that lengthens the wait by a quarter or more in some method. An untested one may still be the slowest. A rate is along that one way, and counts no time in any minimum but the start. A hop's end may fall further. A single hop may be undone, so these aren't the activation energies of diffusion. Climbing-image nudged elastic bands (NEBs) ran towards the likeliest neighbouring minima. A saddle was sought at each hump, and any that converged was relaxed down both sides, until saddles, or NEBs with no hump, joined the two ends, or a few rounds had run. The lowest hops found are given, with each sort of end in turn. Rates are from harmonic transition-state theory with quantum modes and no thermal expansion, times Skodje and Truhlar's tunnelling factor for a parabolic barrier. A prefactor is one saddle's rate divided by exp(−barrier/kT), so it includes the zero-point energy, which the barrier leaves out. Every method's rate has r²SCAN's prefactor, in which any other mode within 15 cm⁻¹ of zero counts as 15. The modes are the whole cell's, at the lower cutoff. Structures and charges are r²SCAN's. A way that was still unjoined after a few rounds of NEBs was dropped, unless those put it under every joined hop, in which case more were run. In, Ga and Zn count as bonded to O, F or N within 2.65, 2.35 and 2.5 Å, and to Cl within 0.35 more. Two anions are bonded within 2.1 Å, or 2.3 with Cl. A metal's count of O leaves out an added O₂. Its bond to O is broken or made if it passes that length by 0.15 Å on both sides.", "film's_making": "The film is modelled by 7 cubic, periodic and stoichiometric cells of 162 atoms, with no surface and no hydrogen of their own. A learned potential cooled each from a melt, at 10 K/ps from 1,900 to 700 K, at no pressure. 3 more of this film's cells were dropped for beginning to crystallise. r²SCAN relaxed the cells to zero pressure, though a cube keeps a shear stress of about 1 GPa, and aged them: it put a vacancy (neutral, and +2) or a proton at each O, or a hydride beside each metal atom, relaxed, undid that and relaxed again, and kept any form that was over 0.04 eV lower with no O–O or metal–metal bond. A wider search can still find lower ones. A sputtered or ALD film isn't made so, and its structure may differ.", "known_errors": "At 14 sites of seven such defects in two compositions, r²SCAN's search was repeated with about twice the starts and paths. Two, of F and Cl in an O's place, found lower starts and hadn't ended. Of the others' 14 lowest barriers, eight stayed within 0.05 eV, and six fell, by 3 to 23%, so a lower hop is often missed. Converged again in cells four times as large, in r²SCAN at the lower cutoff, 13 barriers moved by 0.06 eV (root mean square; 4% of their mean), and one of them by about 20%. Another, which moves 26 atoms, didn't converge there. At the same structures, 94 r²SCAN barriers, none of them O₂'s, differed in VASP by 0.05 eV (root mean square; 4% of their mean), and the oxide ion's by 9%. Against the RPA at the same structures, 131 barriers of F, Cl, N₂ and the oxide ion differed by 8% in r²SCAN, 4% in HSE06, 5% in DD-PBE0 and 14% in HISS (root mean squares, over their mean of 1.3 eV). These defects' prefactors weren't tested, and nor was the harmonic approximation.", "lab_check": "We know of no measured barrier or rate that is surely this defect's, so these values are unchecked.", "cell": {"atoms": "In24 Ga12 Zn36 O90", "side_Å": 12.76, "film's_density_g/cm³": 6.06}, "site": "cell 7, site 161 (In2Zn2), an O that was chosen at random, apart from its cell's others", "charges": [{"charge": "+1", "start": {"it_is": "a fluoride ion", "its_anions": [{"atom": "F", "its_metals_(and_how_many_O_each_has)": "Zn at 2.09 Å (3 O), In at 2.29 Å (5 O), In at 2.31 Å (5 O)", "Bader_charge_e": -0.8}]}, "search": "18 relaxations at neighbouring places, 13 NEBs and 13 saddles, some of which may be the same", "hops": [{"hop": "F moves to another place", "its_move_Å": 5.26, "its_metals": {"kept": "none", "lost": "In2Zn", "gained": "InZn3"}, "from_its_site_at_the_start_and_the_end_Å": [0.3, 5.2], "an_O_ends_within_1_Å_of_where_it_was": false, "saddles_on_the_way": 2, "film's_change": {"furthest_move": "F by 5.26 Å", "move_over_0.5_Å": "1 F, 4 O, 4 Zn and 1 In", "bonds_broken": "2 In–O and 3 Zn–O", "bonds_made": "1 In–O and 3 Zn–O"}, "saddle": {"its_unstable_mode_moves_most": "F", "its_anions": [{"atom": "F", "its_metals_(and_how_many_O_each_has)": "Zn at 1.95 Å (4 O), Zn at 2.06 Å (3 O), Ga at 2.16 Å (4 O), In at 2.47 Å (5 O)", "Bader_charge_e": -0.8}], "atoms_within_3.5_Å_of_the_moving_F_xyz": "F 0.00 0.00 0.00; Zn -0.29 -0.82 -1.75; Zn 1.92 0.76 -0.07; Ga -2.06 0.50 0.45; O -2.15 -1.06 -0.57; In 0.49 -1.18 2.12; O 1.96 -0.63 -1.40; O -1.23 0.21 2.16; O 1.48 0.86 1.82; O -1.74 2.16 -0.27; O -1.58 0.57 -2.64; Zn 2.61 -2.13 -0.44; O 2.02 -2.41 1.35; Zn -2.23 -2.61 0.62", "imaginary_wavenumber_cm⁻¹": 98}, "end": {"it_is": "a fluoride ion", "its_anions": [{"atom": "F", "its_metals_(and_how_many_O_each_has)": "In at 2.16 Å (5 O), Zn at 2.16 Å (4 O), Zn at 2.22 Å (3 O), Zn at 2.44 Å (4 O)", "Bader_charge_e": -0.79}]}, "end_over_the_start_eV": {"r²SCAN": 1.49, "HSE06": 1.57, "DD-PBE0": 1.57, "HISS": 1.66}, "barrier_eV": {"r²SCAN": 1.91, "HSE06": 2.02, "DD-PBE0": 2.02, "HISS": 2.14, "HSE06, relaxed": 2.03}, "barrier's_range_across_methods": {"eV": 0.23, "percent_of_their_mean": 11}, "zero-point_change_eV": -0.02, "rates": {"100 °C": {"prefactor_THz": 4.8, "log10_of_the_rate_per_second": {"r²SCAN": -13.1, "HSE06": -14.6, "DD-PBE0": -14.6, "HISS": -16.2, "HSE06, relaxed": -14.7}, "range_in_decades": 3.1}, "250 °C": {"prefactor_THz": 4.7, "log10_of_the_rate_per_second": {"r²SCAN": -5.7, "HSE06": -6.8, "DD-PBE0": -6.8, "HISS": -7.9, "HSE06, relaxed": -6.9}, "range_in_decades": 2.2}, "400 °C": {"prefactor_THz": 4.7, "log10_of_the_rate_per_second": {"r²SCAN": -1.6, "HSE06": -2.5, "DD-PBE0": -2.5, "HISS": -3.4, "HSE06, relaxed": -2.5}, "range_in_decades": 1.7}}, "notes": ["At the end, relaxing in HSE06 led to another structure, with a move of 0.8 Å, so that has no value."]}], "barriers_of_the_other_hops_that_were_found,_in_r²SCAN_at_the_lower_cutoff_eV": [2.43, 2.81, 2.83, 2.93, 3.14, 3.53]}], "note_on_the_runs": "A run of rough relaxations has up to four, with the time of all and the steps of the longest.", "run_times": ["rough r²SCAN relaxations of a search, in our DFT code, 5 runs (162 atoms): 476 to 1,600 s each on 4 vCPUs (AMD EPYC, Intel Xeon).", "rough r²SCAN bands, with their saddles and descents, in our DFT code, 13 runs (162 atoms): 185 to 7,330 s each on 4 vCPUs (AMD EPYC, AMD EPYC 9755, Intel Xeon).", "r²SCAN saddle search and single point, in our DFT code (162 atoms): 240 s on 8 vCPUs (AMD EPYC).", "single points in HSE06, DD-PBE0, HISS, with the search for lower states, in our DFT code, 2 runs (162 atoms): 52 to 54 s each on one H100.", "HSE06 saddle search and single point, in our DFT code (162 atoms): 27 s on one H100.", "r²SCAN relaxation and single point, in our DFT code (162 atoms): 201 s on 8 vCPUs (AMD EPYC).", "HSE06 relaxation and single point, in our DFT code (162 atoms): 24 s on one H100.", "the whole cell's rough r²SCAN force constants, by finite differences, in our DFT code, 2 runs (162 atoms): 205 to 207 s each on one H100."]}